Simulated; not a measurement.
{"series": "Pairs of Si on a site of B with a defect on a site of N in zinc-blende BN, at the charge 0", "what_changes": "the partner", "about": "These values are gathered from the members' own records, and the series may have further members that aren't given here. A pair of members is compared in the methods that have both. The methods disagree on it if two put it in opposite orders, each by more than any stated margin, and it's otherwise too close to tell if one is within that margin. Signs are counted likewise. A percentage is null where the mean size is within the margin. Agreement between methods doesn't show that they're right.", "quantities": [{"quantity": "the relaxation volume, in Å³", "methods_and_checks": ["Plane-wave PAW DFT, from supercells' stresses, with each method on its own lattice. Against measurements, and as a share of their mean size, HSE06 missed the volumes of 12 dopants in Si, Ge, GaAs and diamond by 20% on average, the pressure shifts of 16 levels in Si, Ge, GaAs and InP by 19%, and the traceless dipoles of 6 defects in Si and diamond by 26%, with every clear sign right. Most of those levels' shifts are largely the band's own. No other host was checked, and so no oxide or nitride."], "members": [{"member": "C on a site of N", "HSE06": 8.4, "DD-r²SCAN": 8.4, "r²SCAN": 8.6}, {"member": "O on a site of N", "HSE06": 9.0, "DD-r²SCAN": 9.0, "r²SCAN": 9.2}, {"member": "S on a site of N", "HSE06": 18.8, "DD-r²SCAN": 19.0, "r²SCAN": 19.3}, {"member": "a vacancy of N", "HSE06": 3.1, "DD-r²SCAN": 3.2, "r²SCAN": 3.2}], "agreement": {"margin": 0.7, "all methods": {"on_each_member's_sign": {"agree": 4, "disagree": 0}, "on_each_pair's_order": {"agree": 5, "disagree": 0, "too_close_to_tell": 1}}, "DD-r²SCAN against HSE06": {"on_each_member's_sign": {"agree": 4, "disagree": 0}, "on_each_pair's_order": {"agree": 5, "disagree": 0, "too_close_to_tell": 1}, "mean_difference": 0.075, "mean_absolute_difference_as_percent_of_the_mean_size": 0.8, "mean_absolute_difference_in_changes_between_members_as_percent_of_their_mean_size": 1.5}, "r²SCAN against HSE06": {"on_each_member's_sign": {"agree": 4, "disagree": 0}, "on_each_pair's_order": {"agree": 5, "disagree": 0, "too_close_to_tell": 1}, "mean_difference": 0.25, "mean_absolute_difference_as_percent_of_the_mean_size": 2.5, "mean_absolute_difference_in_changes_between_members_as_percent_of_their_mean_size": 2.5}}}]}